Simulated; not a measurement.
{"series": "Adsorption of MoF6 on β-Ga₂O₃(010)", "what_changes": "how the surface is ended", "about": "These values are gathered from the members' own records, and the series may have further members that aren't given here. A pair of members is compared in the methods that have both. The methods disagree on it if two put it in opposite orders, each by more than any stated margin, and it's otherwise too close to tell if one is within that margin. Signs are counted likewise. A percentage is null where the mean size is within the margin. Agreement between methods doesn't show that they're right.", "quantities": [{"quantity": "adsorption energy, in eV", "methods_and_checks": ["Plane-wave PAW DFT, with one adsorbate in a periodic slab's cell. A learned potential proposed the poses, r²SCAN+rVV10 relaxed the best, and the other functionals took its lowest structure, which they relaxed again on metals and left as it was elsewhere, so another form may be lower in them. Each value is for the lowest structure found in which the adsorbate stays whole, counted from the clean slab and the free adsorbate, and is negative for binding. A member that reacted in every start, or in effect in its lowest structure, is missing. Reactions weren't searched for and no barrier was calculated, so a member with no remark on a lower product may be only metastable too. Members can also differ in their cell, as each one's coverage shows, and unlike surfaces in their slab's thickness and in how fully they're ended."], "members": [{"member": "bare β-Ga₂O₃(010)", "note": "0.7 per nm²; Mo bonded to the surface's O at 1.73 Å, with 1 Mo–F bond much stretched, with 2 Ga–O bonds of the slab opened; counted from a metastable form of the clean slab; the search also met a lower product of a reaction, at -5.08 eV in r²SCAN+rVV10; its class is unchecked against measurements; its own record has a doubt", "r²SCAN+rVV10": -3.11, "rev-vdW-DF2": -2.32, "RPBE-D3": -2.02, "HSE06-D3": -2.97, "ωB97M-V": -3.14}, {"member": "fluorinated β-Ga₂O₃(010), with 2.9 terminal F and 8.7 bridging F per nm²", "note": "0.7 per nm²; Mo bonded to the surface's F at 2.02 Å; counted from a metastable form of the clean slab; its class is unchecked against measurements", "r²SCAN+rVV10": -1.12, "rev-vdW-DF2": -0.55, "RPBE-D3": -0.14, "HSE06-D3": -0.81, "ωB97M-V": -1.02}, {"member": "hydroxylated β-Ga₂O₃(010), with 5.8 terminal OH and 5.8 bridging OH per nm²", "note": "0.7 per nm²; Mo bonded to the surface's O at 1.81 Å, with 1 O–H bond of the slab opened, reaching below the outermost atoms; counted from a metastable form of the clean slab; the search also met a lower product of a reaction, at -1.61 eV in r²SCAN+rVV10; its class is unchecked against measurements", "r²SCAN+rVV10": -1.54, "rev-vdW-DF2": -0.83, "RPBE-D3": -0.53, "HSE06-D3": -1.18, "ωB97M-V": -1.48}], "agreement": {"margin": 0.05, "all methods": {"on_each_member's_sign": {"agree": 3, "disagree": 0}, "on_each_pair's_order": {"agree": 3, "disagree": 0}}, "rev-vdW-DF2 against r²SCAN+rVV10": {"on_each_member's_sign": {"agree": 3, "disagree": 0}, "on_each_pair's_order": {"agree": 3, "disagree": 0}, "mean_difference": 0.69, "mean_absolute_difference_as_percent_of_the_mean_size": 35.9, "mean_absolute_difference_in_changes_between_members_as_percent_of_their_mean_size": 11.1}, "RPBE-D3 against r²SCAN+rVV10": {"on_each_member's_sign": {"agree": 3, "disagree": 0}, "on_each_pair's_order": {"agree": 3, "disagree": 0}, "mean_difference": 1.03, "mean_absolute_difference_as_percent_of_the_mean_size": 53.4, "mean_absolute_difference_in_changes_between_members_as_percent_of_their_mean_size": 5.5}, "HSE06-D3 against r²SCAN+rVV10": {"on_each_member's_sign": {"agree": 3, "disagree": 0}, "on_each_pair's_order": {"agree": 3, "disagree": 0}, "mean_difference": 0.27, "mean_absolute_difference_as_percent_of_the_mean_size": 14.0, "mean_absolute_difference_in_changes_between_members_as_percent_of_their_mean_size": 11.1}, "ωB97M-V against r²SCAN+rVV10": {"on_each_member's_sign": {"agree": 3, "disagree": 0}, "on_each_pair's_order": {"agree": 3, "disagree": 0}, "mean_difference": 0.0433, "mean_absolute_difference_as_percent_of_the_mean_size": 3.3, "mean_absolute_difference_in_changes_between_members_as_percent_of_their_mean_size": 6.5}}}]}